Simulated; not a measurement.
{"material": "Pnma Sr₃GeO(010) on I4/mmm CaO₂(001)", "family": "junctions of semiconductors and insulators", "design": {"substrate": "CaO2", "film": "Sr3GeO", "fit": 1}, "method": "One abrupt interface between two stoichiometric slabs in vacuum, at 0 K, with the film strained to the substrate. Indices are on the axes of each space group's standard setting. Each crystal was relaxed beforehand in r²SCAN+rVV10 in VASP. The learned potential PET-MAD ranked its faces and endings, and with D3 chose the arrangement, and but for magnetic metals and some other magnets set the film's thinning and inner displacements and each slab's far face, which DFT holds as they are. r²SCAN+rVV10 in our DFT code (PAW, 480 eV, dipole correction) relaxed up to 6 Å on each side of the interface, and the same atoms of each slab alone, for up to three pairs of endings. The values are those of the pair with the highest work of separation less the cost of its two cuts, which is the potential's less what the bare slabs gain in DFT. Band edges are those of the unstrained bulk crystals in HSE06, plus any spin–orbit shift, lined up by the atoms' potentials in each slab's middle, and followed to the interface along any field there. The spin–orbit shifts of Sr₃GeO are from r²SCAN in VASP.", "check_against_measurements": {"summary": "The valence offsets were compared with published measurements on 103 pairs, whatever face was measured, and the conduction offsets on 40, many of them derived from measured gaps. They were 0.91 and 0.93 eV off (root mean square). Half of the valence offsets were within 0.38 eV, but 19 missed by over 1 eV, and the worst by 3.9 eV. Sorted afterwards, those with a face that is said to be made neutral by a partly filled plane, or with a warning of a field, did no better than predicting no change, and those with a gap of over 6 eV were about 1.2 eV off. The work and the dipole are unchecked. About a fifth of the library was added after this comparison: most of its magnets, ordered alloys and semimetals, every crystal of over 24 atoms, and those with Pr, Nd or a noble gas.", "properties": {"valence offset": {"bar": "missed, with a mean error in a change of 0.92 eV, against a bar of 0.35 and 1.76 for predicting no change", "least_change_taken_as_resolved": "0.95 eV"}, "conduction offset": {"bar": "missed, with a mean error in a change of 0.70 eV, against a bar of 0.35 and 1.42 for predicting no change", "least_change_taken_as_resolved": "0.95 eV"}}}, "known_limit": "Our DFT code often warns that a k-mesh, which is shifted off Γ, lacks the crystal's symmetry. For 107 bulk crystals with that warning, the HSE06 gaps were within 0.1 eV of VASP's. Its effect on the slabs is untested.", "warnings": ["Nothing tests how far the two crystals would react in time, or whether this interface could be grown. Other faces, endings or oxygen contents can give very different values."], "caution": "Some of these results are doubtful; see the notes after them.", "substrate": {"formula": "CaO2", "space_group": "I4/mmm", "lattice_lengths_A": [3.273, 3.273, 6.634], "face": "(001)", "cells_in_the_ending": 1, "outer_planes_before_relaxing": "O, Ca at 0.8 Å, O at 1.5 Å", "on_the_relaxed_bare_face": "each element's outermost atom lies at a depth of 0.0 Å for O and 0.8 Å for Ca", "hse06_gap_eV": 5.02, "r2scan_rvv10_gap_without_spin_orbit_coupling_eV": 3.51, "spin_orbit_coupling_included": false, "bare_ionisation_energy_eV": 6.45, "bare_electron_affinity_eV": 1.43}, "film": {"formula": "Sr3GeO", "space_group": "Pnma", "lattice_lengths_A": [7.117, 10.069, 7.128], "face": "(010)", "cells_in_the_ending": 1, "outer_planes_before_relaxing": "Sr₂O, Sr₂Ge₂ at 2.5 Å (the cut goes through a plane of Sr₄O₂, and leaves it partly filled, with Sr₂O)", "on_the_relaxed_bare_face": "each element's outermost atom lies at a depth of 0.0 Å for O, 0.2 Å for Sr and 2.3 Å for Ge", "note": "The lattice lengths are the unstrained crystal's, and the bare levels the strained film's.", "hse06_gap_eV": 0.66, "r2scan_rvv10_gap_without_spin_orbit_coupling_eV": 0.51, "spin_orbit_coupling_included": true, "bare_ionisation_energy_eV": 2.32, "bare_electron_affinity_eV": 1.66}, "fit": "1 cell of Sr₃GeO(010) on 5 of CaO₂(001), with [001] along [120], in 53.6 Å² and 140 atoms; the film is strained by +2.8% and +2.7% in the plane and −1.3% along its normal", "values": {"valence_offset_eV": 4.24, "conduction_offset_eV": -0.12, "work_of_separation_J_per_m2": 0.8, "shortest_distance_across_A": 2.19, "interface_dipole_eV": 0.11, "alignment": "between types I and II, as the two conduction edges are nearly level"}, "standard_errors": {}, "definitions": {"valence_offset_eV": "The film's valence edge less the substrate's.", "conduction_offset_eV": "The film's conduction edge less the substrate's.", "work_of_separation_J_per_m2": "The energy to part the interface into two relaxed slabs, with the film still strained.", "shortest_distance_across_A": "The shortest distance between an atom of the substrate and one of the film.", "interface_dipole_eV": "How far joining raises the film's levels against the substrate's, from where a common vacuum level puts them."}, "search": ["the learned potential PET-MAD, with D3's dispersion, relaxed 32 placings, and has a work of separation of 1.05 J/m² for this one", "CaO₂ ends, before relaxing and in one cell of its face, in O, Ca at 0.8 Å, O at 1.5 Å", "Sr₃GeO ends, before relaxing and in one cell of its face, in Sr₂O, Sr₂Ge₂ at 2.5 Å (the cut goes through a plane of Sr₄O₂, and leaves it partly filled, with Sr₂O)"], "other_endings": [], "bonding": "shortest distance across 2.19 Å (O–Ca, the film's atom first); contacts within 1.17 times their covalent radii and 0.7 Å of both atoms' shortest: O–Ca 1.9 per nm² at 2.19 Å, Sr–O 9.3 per nm² at 2.53–2.83 Å", "structure": {"cell_A": [[3.273, 6.546, 0.0], [-6.546, 3.273, 0.0], [0.0, 0.0, 57.6]], "symbols": "O Ca O O Ca O O Ca O O Ca O O Ca O O Ca O O Ca O O Ca O O Ca O O Ca O O Ca O O Ca O O Ca O O Ca O O Ca O O Ca O O Ca O O Ca O O Ca O O Ca O O Ca O O Ca O O Ca O O Ca O O Ca O O Ca O O Ca O O Ca O O Ca O O Ca O O Sr Sr Sr Sr Ge Ge Sr Sr O O Sr Sr Sr Sr Ge Ge Sr Sr O O Sr Sr Sr Sr Ge Ge Sr Sr O O Sr Sr Sr Sr Ge Ge Sr Sr O O Sr Sr Sr Sr Ge Ge Sr Sr O", "substrate_atoms": 90, "positions_from_the_learned_potential_A": [[-3.28, 3.26, 6.65], [-1.64, 4.9, 7.48], [-3.27, 3.27, 8.16], [-1.65, 4.91, 10.02], [-3.28, 3.27, 10.78], [-1.64, 4.91, 11.51], [-3.27, 3.27, 13.33], [-1.64, 4.91, 14.08], [-3.27, 3.27, 14.83], [-1.64, 4.91, 16.64], [-3.27, 3.27, 17.4], [-1.64, 4.91, 18.15], [-3.27, 3.27, 19.96], [-1.63, 4.91, 20.63], [-3.23, 3.31, 21.48], [-1.31, 5.16, 23.26], [-3.45, 3.18, 24.57], [-1.78, 4.83, 24.68], [-3.28, 6.54, 6.65], [-1.64, 8.18, 7.48], [-3.27, 6.54, 8.16], [-1.65, 8.19, 10.02], [-3.28, 6.55, 10.78], [-1.64, 8.18, 11.51], [-3.27, 6.55, 13.33], [-1.64, 8.18, 14.08], [-3.27, 6.55, 14.83], [-1.64, 8.18, 16.64], [-3.27, 6.55, 17.4], [-1.64, 8.18, 18.15], [-3.27, 6.55, 19.96], [-1.59, 8.2, 20.64], [-3.32, 6.67, 21.45], [-1.66, 8.21, 23.54], [-3.18, 6.46, 23.6], [-1.9, 8.0, 25.05], [-3.28, 9.81, 6.65], [-4.91, 4.9, 7.48], [-3.27, 9.81, 8.16], [-4.92, 4.91, 10.02], [3.26, 6.55, 10.78], [-4.91, 4.91, 11.51], [0.0, 0.0, 13.33], [-4.91, 4.91, 14.08], [0.0, 0.0, 14.83], [-4.91, 4.91, 16.64], [0.0, 0.0, 17.4], [-4.91, 4.91, 18.15], [0.0, 0.0, 19.96], [-4.9, 4.88, 20.57], [3.24, 6.53, 21.49], [-4.86, 4.86, 23.33], [0.0, 0.05, 23.95], [-5.02, 5.05, 24.82], [-0.0, 3.26, 6.65], [1.63, 4.9, 7.48], [-0.0, 3.27, 8.16], [1.62, 4.91, 10.02], [-0.01, 3.27, 10.78], [1.64, 4.91, 11.51], [0.0, 3.27, 13.33], [1.64, 4.91, 14.08], [0.0, 3.27, 14.83], [1.64, 4.91, 16.64], [0.0, 3.27, 17.4], [1.64, 4.91, 18.15], [0.0, 3.27, 19.96], [1.62, 4.94, 20.46], [0.09, 3.24, 21.45], [1.65, 4.86, 24.18], [-0.04, 3.28, 23.67], [1.17, 4.69, 25.63], [-0.0, 6.54, 6.65], [-1.64, 1.63, 7.48], [-0.0, 6.54, 8.16], [-1.65, 1.64, 10.02], [-0.01, 6.55, 10.78], [-1.64, 1.64, 11.51], [0.0, 6.55, 13.33], [-1.64, 1.64, 14.08], [0.0, 6.55, 14.83], [-1.64, 1.64, 16.64], [0.0, 6.55, 17.4], [-1.64, 1.64, 18.15], [0.0, 6.55, 19.96], [-1.67, 1.63, 20.61], [0.02, 6.52, 21.48], [-1.75, 1.64, 23.57], [-0.02, 6.57, 24.48], [-1.51, 1.61, 25.08], [-3.05, 3.8, 50.95], [-3.78, 5.86, 50.75], [-0.87, 3.83, 50.79], [1.76, 5.83, 48.75], [-3.83, 2.85, 49.0], [-1.41, 6.43, 48.75], [0.29, 1.82, 48.69], [-0.77, 3.99, 46.64], [-3.79, 6.04, 46.67], [1.68, 5.22, 46.32], [-3.32, 3.44, 46.25], [-5.83, 3.02, 45.94], [0.48, 7.53, 45.95], [1.47, 4.74, 43.8], [-3.06, 3.9, 43.8], [-1.79, 6.87, 43.8], [-0.16, 1.95, 43.8], [0.54, 7.54, 41.61], [-5.84, 2.95, 41.61], [-3.31, 3.53, 41.31], [1.6, 5.16, 41.31], [-3.88, 6.06, 41.01], [-0.77, 4.1, 41.02], [1.74, 5.59, 38.83], [-3.55, 3.16, 38.83], [-1.55, 6.73, 38.83], [0.09, 1.83, 38.83], [-0.77, 4.11, 36.64], [-3.88, 6.06, 36.65], [1.6, 5.16, 36.35], [-3.31, 3.53, 36.35], [-5.84, 2.95, 36.05], [0.54, 7.54, 36.05], [1.47, 4.74, 33.86], [-3.06, 3.9, 33.86], [-1.79, 6.87, 33.86], [-0.16, 1.95, 33.86], [0.52, 7.53, 31.65], [-5.85, 3.0, 31.68], [-3.31, 3.46, 31.43], [1.66, 5.2, 31.35], [-3.82, 6.08, 30.98], [-0.77, 4.05, 31.01], [1.73, 5.84, 28.71], [-3.86, 2.92, 28.75], [-1.42, 6.48, 28.95], [0.27, 1.79, 29.11], [-0.86, 3.58, 26.83], [-3.73, 5.95, 26.81], [-3.14, 3.72, 26.74]], "relaxed_positions_A": [[-3.28, 3.26, 6.65], [-1.64, 4.9, 7.48], [-3.27, 3.27, 8.16], [-1.65, 4.91, 10.02], [-3.28, 3.27, 10.78], [-1.64, 4.91, 11.51], [-3.27, 3.27, 13.33], [-1.64, 4.91, 14.08], [-3.27, 3.27, 14.83], [-1.64, 4.91, 16.64], [-3.27, 3.27, 17.4], [-1.64, 4.91, 18.15], [-3.27, 3.27, 19.96], [-1.61, 4.93, 20.74], [-3.21, 3.32, 21.46], [-1.2, 5.27, 23.29], [-3.44, 3.13, 24.52], [-1.79, 4.8, 24.6], [-3.28, 6.54, 6.65], [-1.64, 8.18, 7.48], [-3.27, 6.54, 8.16], [-1.65, 8.19, 10.02], [-3.28, 6.55, 10.78], [-1.64, 8.18, 11.51], [-3.27, 6.55, 13.33], [-1.64, 8.18, 14.08], [-3.27, 6.55, 14.83], [-1.64, 8.18, 16.64], [-3.27, 6.55, 17.4], [-1.64, 8.18, 18.15], [-3.27, 6.55, 19.96], [-1.59, 8.2, 20.91], [-3.35, 6.61, 21.44], [-1.82, 8.36, 23.33], [-3.16, 6.47, 23.68], [-1.81, 8.0, 24.83], [-3.28, 9.81, 6.65], [-4.91, 4.9, 7.48], [-3.27, 9.81, 8.16], [-4.92, 4.91, 10.02], [3.26, 6.55, 10.78], [-4.91, 4.91, 11.51], [0.0, 0.0, 13.33], [-4.91, 4.91, 14.08], [0.0, 0.0, 14.83], [-4.91, 4.91, 16.64], [0.0, 0.0, 17.4], [-4.91, 4.91, 18.15], [0.0, 0.0, 19.96], [-4.91, 4.88, 20.72], [3.22, 6.52, 21.46], [-4.93, 4.93, 23.21], [-0.02, 0.08, 24.12], [-4.95, 5.01, 24.71], [-0.0, 3.26, 6.65], [1.63, 4.9, 7.48], [-0.0, 3.27, 8.16], [1.62, 4.91, 10.02], [-0.01, 3.27, 10.78], [1.64, 4.91, 11.51], [0.0, 3.27, 13.33], [1.64, 4.91, 14.08], [0.0, 3.27, 14.83], [1.64, 4.91, 16.64], [0.0, 3.27, 17.4], [1.64, 4.91, 18.15], [0.0, 3.27, 19.96], [1.64, 4.94, 20.49], [0.04, 3.28, 21.44], [1.67, 4.84, 24.23], [-0.05, 3.29, 23.76], [1.08, 4.54, 25.6], [-0.0, 6.54, 6.65], [-1.64, 1.63, 7.48], [-0.0, 6.54, 8.16], [-1.65, 1.64, 10.02], [-0.01, 6.55, 10.78], [-1.64, 1.64, 11.51], [0.0, 6.55, 13.33], [-1.64, 1.64, 14.08], [0.0, 6.55, 14.83], [-1.64, 1.64, 16.64], [0.0, 6.55, 17.4], [-1.64, 1.64, 18.15], [0.0, 6.55, 19.96], [-1.66, 1.63, 20.71], [0.05, 6.53, 21.46], [-1.8, 1.59, 23.53], [0.02, 6.5, 24.87], [-1.49, 1.66, 25.04], [-3.07, 3.7, 50.89], [-3.81, 5.76, 50.7], [-0.9, 3.73, 50.73], [1.73, 5.73, 48.69], [-3.86, 2.75, 48.94], [-1.44, 6.33, 48.69], [0.26, 1.72, 48.63], [-0.8, 3.89, 46.58], [-3.82, 5.94, 46.61], [1.65, 5.12, 46.26], [-3.35, 3.34, 46.2], [-5.86, 2.92, 45.88], [0.45, 7.43, 45.89], [1.44, 4.64, 43.74], [-3.09, 3.8, 43.74], [-1.82, 6.77, 43.74], [-0.19, 1.85, 43.74], [0.52, 7.44, 41.56], [-5.87, 2.85, 41.55], [-3.33, 3.43, 41.25], [1.58, 5.06, 41.25], [-3.91, 5.96, 40.96], [-0.8, 4.0, 40.96], [1.71, 5.49, 38.77], [-3.58, 3.06, 38.77], [-1.57, 6.63, 38.77], [0.06, 1.73, 38.77], [-0.8, 4.01, 36.58], [-3.91, 5.97, 36.59], [1.58, 5.06, 36.29], [-3.33, 3.43, 36.29], [-5.87, 2.85, 35.99], [0.52, 7.44, 35.99], [1.44, 4.64, 33.8], [-3.09, 3.8, 33.81], [-1.82, 6.77, 33.8], [-0.19, 1.85, 33.8], [0.53, 7.45, 31.66], [-5.86, 2.89, 31.7], [-3.36, 3.37, 31.35], [1.62, 5.11, 31.28], [-3.87, 5.95, 30.98], [-0.82, 3.98, 31.01], [1.72, 5.68, 28.83], [-3.89, 2.77, 28.74], [-1.5, 6.34, 28.82], [0.17, 1.69, 29.05], [-1.0, 3.67, 26.95], [-4.02, 5.77, 26.94], [-3.27, 3.6, 26.65]], "largest_force_eV_per_A": 0.025}, "notes_on_the_results": {"warnings": ["Sr₃GeO's bare levels, and so the dipole, are those of its partly filled plane, and may be far from a real surface's. So may the line-up, where the crystals hardly bond.", "The comparison with measurements had no search of the whole zone, and took every spin–orbit shift from r²SCAN, so it doesn't test how the edges of CaO₂ are found here."]}, "run_times": ["structure search with the learned potential PET-MAD and D3 (140 atoms): 382 s on 16 vCPUs (AMD EPYC).", "r²SCAN+rVV10 potentials and edges of a bulk crystal in our DFT code, 2 runs (3 to 20 atoms): 4 to 9 s each on 16 vCPUs (AMD EPYC).", "HSE06 band edges of a bulk crystal in our DFT code (3 atoms): 6 s on 16 vCPUs (AMD EPYC).", "HSE06 band edges of a bulk crystal in our DFT code (20 atoms): 9 s on 60 vCPUs (AMD EPYC).", "r²SCAN+rVV10 relaxation of a slab in our DFT code, 3 runs (50 to 140 atoms): 53 to 513 s each on 16 vCPUs (AMD EPYC).", "r²SCAN+rVV10 single point of a slab in our DFT code, 3 runs (50 to 140 atoms): 55 to 264 s each on 16 vCPUs (AMD EPYC).", "HSE06 band edges of CaO₂, at listed points and over the zone, in our DFT code (3 atoms): 11 s on 16 vCPUs (AMD EPYC).", "HSE06 band edges of Sr₃GeO, at listed points and over the zone, in our DFT code (20 atoms): 22 s on 16 vCPUs (AMD EPYC)."]}